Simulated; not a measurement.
{"title": "P dissolved in CoAl, between its sites and at its vacancies", "series": ["Light impurities in CoAl, at Al vacancies", "Light impurities in CoAl, at Co vacancies", "Light impurities in CoAl, between the sites", "P in intermetallic compounds, at vacancies", "P in intermetallic compounds, between the sites"], "method": "Plane-wave PAW DFT in VASP 6.6.1, in a neutral periodic cell of the ideal crystal, of fixed size, with no spin–orbit coupling. The supercells have no spin, though PBEsol tested the guest's main structures for a moment. The learned potentials PET-MAD-S 1.6 and PET-OMat-S 1.0 proposed structures and shaped the optimiser's steps, and give none of the values. r²SCAN relaxed them with quicker settings: a coarse 2×2×2 k-mesh, a smearing of 0.2 eV, a cutoff of 400 eV, and softer PAW datasets, some with fewer semicore shells. Those also gave the guest's force constants, by central differences with the host held still. Its final energies are single points at 500 eV, with the recommended or harder datasets, on a 5×5×5 mesh in the coarse mesh's density (Harris's energy), extrapolated from a smearing of 0.1 eV to none. For those each structure was given any symmetry that it had within 0.1 Å, and stretched to those datasets' lattice, which was relaxed at 800 eV. r²SCAN+rVV10, PBEsol and RPBE gave single points at those structures on the coarse mesh, stretched to each one's own lattice (for r²SCAN+rVV10 only to first order, by the pressure), and take r²SCAN's correction for the mesh and its force constants. Each relaxed its own gases and elements.", "search": "Each potential relaxed the guest from starts all over the crystal and within 2.8 Å of each vacancy, and shook the lowest forms. Forms with a neighbour of another element in the vacancy, and the guest at that neighbour's site, were also sought. r²SCAN screened the unlike low ones by single points, and relaxed the likeliest. A lower form can be missed, and the guest meets no other defect or guest. Twenty random cases were searched again, harder and from another seed but with the same potentials. They gave no lower interstitial, and one trap that was 0.04 eV lower. ", "definitions": "A solution energy is that of putting one guest atom in the crystal, in the lowest form found, and is positive where that costs energy. It's static unless it has the zero-point energies, of the guest and the gas alone. At a vacancy the guest may take the empty site or lie beside it, and the removed atom joins its own pure element (face-centred cubic Al; hexagonal close-packed Co), so those energies are lower in a crystal that is poor in that element, and the sites are not for one equilibrium. A binding energy is that gained when an interstitial guest meets a vacancy that is already there. A solubility is the guests per host atom in equilibrium with 1 bar of each named gas, for an ideal gas and guests that don't meet. Above about −2 it only says how far the guest's activity must fall for the solution to be dilute, and any compound that the guest forms with the host would cap it. Values at a temperature count the guest's own harmonic vibrations and its equivalent places, but not the host's vibrations, expansion, melting or changes of phase, which can be worth a decade or two. A relaxation volume is the defect's swelling of the crystal at a fixed shape: the rise in the cell's pressure times its volume, over the bulk modulus for an even scaling of the perfect crystal. A free crystal's can differ much where the crystal is anisotropic or its atoms shift under pressure, and a small one even in sign. The strain energy is roughly what the even swelling would release, and hasn't been taken off.", "known_errors": "We found no sound measurement for this sort of guest and host, so these values are unchecked. In tests, a still finer mesh moved solution and binding energies by up to 0.07 eV (6%) in eight cases, harder datasets at 600 eV by up to 0.04 eV (1%) in six, and a self-consistent density moved five solution energies by up to 0.03 eV (1%). Seventeen metals' vacancies were within 3% of a second program's. The fine mesh's own correction can be 0.6 eV (20 to 60%), so the other methods, which borrow it, aren't wholly independent. The cell's size wasn't tested. Relaxation volumes come from the coarse mesh, and were up to 12% off for five interstitials, and probably about 20% for copper's vacancy, though one doubtful test gave 50%.", "doubts": ["In tests with spin in another program, r²SCAN gave this crystal moments, alone or around a vacancy, which are probably an error of that functional. These runs leave them out.", "Some of these results are doubtful; see the notes after them."], "host": {"name": "CoAl", "structure": "CsCl type", "space_group": "Pm-3m (221)", "r²SCAN lattice constants, Å": [2.822, 2.822, 2.822], "r²SCAN bulk modulus, under a uniform stretch with no relaxation, GPa": 198, "supercell": "108 sites, about 12 Å or more from their images", "formation energy, eV per atom": {"r²SCAN": -0.57, "r²SCAN+rVV10": -0.56, "PBEsol": -0.63, "RPBE": -0.58}, "r²SCAN mean Bader charges, e": {"Co": -2.05, "Al": 2.05}}, "forms": {"as an interstitial": {"solution energy, eV": {"from P₂ gas": {"static": {"r²SCAN": 5.37, "r²SCAN+rVV10": 5.25, "PBEsol": 4.32, "RPBE": 4.55}, "with zero-point energies": {"r²SCAN": 5.43, "r²SCAN+rVV10": 5.31, "PBEsol": 4.38, "RPBE": 4.61}}, "from PH₃, leaving H₂": {"static": {"r²SCAN": 6.34, "r²SCAN+rVV10": 6.23, "PBEsol": 5.39, "RPBE": 5.35}, "with zero-point energies": {"r²SCAN": 6.19, "r²SCAN+rVV10": 6.07, "PBEsol": 5.24, "RPBE": 5.21}}}, "agreement": "r²SCAN, r²SCAN+rVV10, PBEsol and RPBE put the static solution energy from P₂ gas from 4.32 to 5.37 eV, a spread of 20% of r²SCAN's value.", "log₁₀ of the solubility in this form": {"under P₂": {"100 °C": {"r²SCAN": -77.4, "r²SCAN+rVV10": -75.7, "PBEsol": -63.2, "RPBE": -66.3}, "400 °C": {"r²SCAN": -44.7, "r²SCAN+rVV10": -43.8, "PBEsol": -36.9, "RPBE": -38.6}, "800 °C": {"r²SCAN": -29.5, "r²SCAN+rVV10": -28.9, "PBEsol": -24.6, "RPBE": -25.7}}, "under PH₃ and H₂": {"100 °C": {"r²SCAN": -83.7, "r²SCAN+rVV10": -82.1, "PBEsol": -70.9, "RPBE": -70.5}, "400 °C": {"r²SCAN": -45.8, "r²SCAN+rVV10": -44.9, "PBEsol": -38.8, "RPBE": -38.5}, "800 °C": {"r²SCAN": -28.1, "r²SCAN+rVV10": -27.5, "PBEsol": -23.7, "RPBE": -23.6}}}, "r²SCAN's lowest form": {"form": "The guest lies 1.55 Å from the nearest site, which is one of Al.", "guest's nearest atoms' distances, Å": {"Co": [1.99, 1.99, 2.35, 2.35], "Al": [2.11, 2.11, 2.54, 2.54]}, "guest's Bader charge, e": -1.54, "guest's Bader volume, Å³": 15.4, "quanta of the guest's vibrations, meV": [45, 60, 64], "relaxation volume, Å³": 24.4, "strain energy of the fixed cell, eV": 0.3, "atoms around the guest (x y z from it, Å)": "Co 0.86 -1.79 0.00; Co 0.86 1.79 0.00; Al -0.83 0.00 1.94; Al -0.83 0.00 -1.94; Co -1.92 1.36 0.00; Co -1.92 -1.36 0.00; Al 2.13 0.00 -1.39; Al 2.13 0.00 1.39; Al -0.66 -2.87 -1.46; Al -0.66 -2.87 1.46; Al -0.66 2.87 -1.46; Al -0.66 2.87 1.46; Co 0.78 1.46 2.87; Co 0.78 -1.46 2.87; Co 0.78 1.46 -2.87; Co 0.78 -1.46 -2.87"}, "other low forms": [{"static energy over that form, eV": {"r²SCAN": 0.11, "r²SCAN+rVV10": 0.11, "PBEsol": 0.14, "RPBE": 0.2}, "in r²SCAN": {"form": "The guest lies 1.03 Å from the nearest site, which is one of Co. Site with no atom of its own within 0.7 Å: Co (1.0 Å from the guest). An atom of Co (1.9 Å from the guest) lies off the sites, or shares one.", "guest's nearest atoms' distances, Å": {"Co": [1.91, 2.17, 2.17], "Al": [2.17, 2.17]}, "guest's Bader charge, e": -1.42, "guest's Bader volume, Å³": 15.5, "quanta of the guest's vibrations, meV": [38, 47, 72], "relaxation volume, Å³": 23.6, "strain energy of the fixed cell, eV": 0.28, "atoms around the guest (x y z from it, Å)": "Co 0.00 1.35 1.35; Al 1.77 -0.89 -0.89; Al -1.77 -0.89 -0.89; Co 0.00 -2.09 0.58; Co 0.00 0.58 -2.09; Al -1.39 -0.64 2.15; Al 1.39 2.15 -0.64; Al -1.39 2.15 -0.64; Al 1.39 -0.64 2.15; Co -2.81 0.73 0.73; Co 2.81 0.73 0.73; Co 0.00 -2.14 -2.14"}}]}, "at the Al vacancy": {"lone vacancy's formation energy, eV": {"r²SCAN": 3.24, "r²SCAN+rVV10": 3.32, "PBEsol": 3.2, "RPBE": 2.81}, "solution energy, with the making of the vacancy, eV": {"from P₂ gas": {"static": {"r²SCAN": 0.14, "r²SCAN+rVV10": -0.08, "PBEsol": -0.63, "RPBE": 0.25}, "with zero-point energies": {"r²SCAN": 0.17, "r²SCAN+rVV10": -0.06, "PBEsol": -0.6, "RPBE": 0.28}}, "from PH₃, leaving H₂": {"static": {"r²SCAN": 1.12, "r²SCAN+rVV10": 0.89, "PBEsol": 0.44, "RPBE": 1.06}, "with zero-point energies": {"r²SCAN": 0.93, "r²SCAN+rVV10": 0.7, "PBEsol": 0.26, "RPBE": 0.88}}}, "binding energy, eV": {"static": {"r²SCAN": 8.46, "r²SCAN+rVV10": 8.65, "PBEsol": 8.15, "RPBE": 7.1}, "with zero-point energies": {"r²SCAN": 8.5, "r²SCAN+rVV10": 8.69, "PBEsol": 8.18, "RPBE": 7.14}}, "agreement": "r²SCAN, r²SCAN+rVV10, PBEsol and RPBE put the static binding energy from 7.10 to 8.65 eV, a spread of 18% of r²SCAN's value.", "log₁₀ of the vacancies per host atom that would trap half of the guests": {"100 °C": {"r²SCAN": -114.3, "r²SCAN+rVV10": -116.8, "PBEsol": -110.1, "RPBE": -95.9}, "400 °C": {"r²SCAN": -63.2, "r²SCAN+rVV10": -64.6, "PBEsol": -60.9, "RPBE": -53.1}, "800 °C": {"r²SCAN": -39.5, "r²SCAN+rVV10": -40.4, "PBEsol": -38.1, "RPBE": -33.2}}, "in r²SCAN": {"form": "The guest is on a site of Al, 0.0 Å from its centre.", "guest's nearest atoms' distances, Å": {"Co": [2.35, 2.35, 2.35, 2.35, 2.35, 2.35, 2.35, 2.35], "Al": [2.87, 2.87, 2.87, 2.87, 2.87, 2.87]}, "guest's Bader charge, e": -0.58, "guest's Bader volume, Å³": 13.2, "quanta of the guest's vibrations, meV": [33, 33, 33], "relaxation volume, Å³": -2.6, "strain energy of the fixed cell, eV": 0.0, "atoms around the guest (x y z from it, Å)": "Co 1.35 -1.35 -1.35; Co -1.35 1.35 -1.35; Co 1.35 1.35 1.35; Co -1.35 -1.35 -1.35; Co 1.35 -1.35 1.35; Co -1.35 1.35 1.35; Co -1.35 -1.35 1.35; Co 1.35 1.35 -1.35; Al 0.00 -2.87 0.00; Al 0.00 0.00 2.87; Al -2.87 0.00 0.00; Al 0.00 0.00 -2.87; Al 2.87 0.00 0.00; Al 0.00 2.87 0.00"}}, "at the Co vacancy": {"lone vacancy's formation energy, eV": {"r²SCAN": 1.02, "r²SCAN+rVV10": 1.07, "PBEsol": 1.1, "RPBE": 0.94}, "solution energy, with the making of the vacancy, eV": {"from P₂ gas": {"static": {"r²SCAN": 1.75, "r²SCAN+rVV10": 1.55, "PBEsol": 1.21, "RPBE": 1.74}, "with zero-point energies": {"r²SCAN": 1.78, "r²SCAN+rVV10": 1.57, "PBEsol": 1.23, "RPBE": 1.77}}, "from PH₃, leaving H₂": {"static": {"r²SCAN": 2.73, "r²SCAN+rVV10": 2.53, "PBEsol": 2.28, "RPBE": 2.55}, "with zero-point energies": {"r²SCAN": 2.53, "r²SCAN+rVV10": 2.34, "PBEsol": 2.09, "RPBE": 2.37}}}, "binding energy, eV": {"static": {"r²SCAN": 4.64, "r²SCAN+rVV10": 4.77, "PBEsol": 4.21, "RPBE": 3.74}, "with zero-point energies": {"r²SCAN": 4.68, "r²SCAN+rVV10": 4.81, "PBEsol": 4.25, "RPBE": 3.78}}, "agreement": "r²SCAN, r²SCAN+rVV10, PBEsol and RPBE put the static binding energy from 3.74 to 4.77 eV, a spread of 22% of r²SCAN's value.", "log₁₀ of the vacancies per host atom that would trap half of the guests": {"100 °C": {"r²SCAN": -62.7, "r²SCAN+rVV10": -64.5, "PBEsol": -57.0, "RPBE": -50.6}, "400 °C": {"r²SCAN": -34.7, "r²SCAN+rVV10": -35.6, "PBEsol": -31.5, "RPBE": -28.0}, "800 °C": {"r²SCAN": -21.6, "r²SCAN+rVV10": -22.2, "PBEsol": -19.6, "RPBE": -17.5}}, "in r²SCAN": {"form": "The guest is on a site of Co, 0.0 Å from its centre.", "guest's nearest atoms' distances, Å": {"Al": [2.5, 2.5, 2.5, 2.5, 2.5, 2.5, 2.5, 2.5], "Co": [2.83, 2.83, 2.83, 2.83, 2.83, 2.83]}, "guest's Bader charge, e": -1.94, "guest's Bader volume, Å³": 19.5, "quanta of the guest's vibrations, meV": [32, 32, 32], "relaxation volume, Å³": 5.6, "strain energy of the fixed cell, eV": 0.02, "atoms around the guest (x y z from it, Å)": "Al -1.45 1.45 1.45; Al 1.45 -1.45 1.45; Al -1.45 -1.45 -1.45; Al -1.45 -1.45 1.45; Al 1.45 1.45 -1.45; Al 1.45 1.45 1.45; Al -1.45 1.45 -1.45; Al 1.45 -1.45 -1.45; Co 0.00 0.00 2.83; Co -2.83 0.00 0.00; Co 0.00 -2.83 0.00; Co 0.00 2.83 0.00; Co 0.00 0.00 -2.83; Co 2.83 0.00 0.00"}}}, "notes_on_the_results": {"doubts": ["The fixed cell holds 0.30 eV of strain with the lowest interstitial, and in a larger one its energy would probably be lower by half of that or more."]}, "run_times": ["a perfect crystal, relaxed in r²SCAN in VASP, 4 runs (1 to 2 atoms): 50 to 189 s each on 32 vCPUs (AMD EPYC, Intel Xeon).", "a perfect crystal, relaxed in PBEsol in VASP, 3 runs (1 to 2 atoms): 21 to 140 s each on 32 vCPUs (AMD EPYC).", "a perfect crystal, relaxed in RPBE in VASP, 3 runs (1 to 2 atoms): 27 to 172 s each on 32 vCPUs (AMD EPYC).", "a perfect crystal, relaxed in r²SCAN+rVV10 in VASP, 3 runs (1 to 2 atoms): 52 to 237 s each on 32 vCPUs (AMD EPYC).", "a reference gas, relaxed in r²SCAN in VASP, with its vibrations, 3 runs (2 to 4 atoms): 186 to 377 s each on 16 vCPUs (AMD EPYC).", "a reference gas, relaxed in PBEsol in VASP, with its vibrations, 3 runs (2 to 4 atoms): 65 to 195 s each on 16 vCPUs (AMD EPYC, Intel Xeon).", "a reference gas, relaxed in RPBE in VASP, with its vibrations, 3 runs (2 to 4 atoms): 90 to 153 s each on 16 vCPUs (AMD EPYC).", "a reference gas, relaxed in r²SCAN+rVV10 in VASP, with its vibrations, 3 runs (2 to 4 atoms): 446 to 859 s each on 16 vCPUs (AMD EPYC).", "single points in r²SCAN and r²SCAN+rVV10 in VASP, with Bader charges by critic2, and r²SCAN's levels on the fine mesh, 9 runs (107 to 109 atoms): 1,360 to 3,186 s each on 32 vCPUs (AMD EPYC, Intel Xeon).", "a PBEsol single point in VASP, on the coarse mesh, 9 runs (107 to 109 atoms): 536 to 930 s each on 16 vCPUs (AMD EPYC, Intel Xeon).", "a RPBE single point in VASP, on the coarse mesh, 9 runs (107 to 109 atoms): 542 to 855 s each on 16 vCPUs (AMD EPYC, Intel Xeon).", "a search for forms and paths with the learned potential PET-MAD-S 1.6, which only proposes structures (109 atoms): 2,754 s on 8 vCPUs (Intel Xeon).", "a search for forms and paths with the learned potential PET-OMat-S 1.0, which only proposes structures (109 atoms): 4,915 s on 8 vCPUs (AMD EPYC).", "the choice of the next runs, with any further paths from the learned potential PET-MAD-S 1.6, 5 runs: 1 to 3 s each on 4 vCPUs (AMD EPYC).", "a r²SCAN single point in VASP, to screen a proposed structure, 10 runs (107 to 109 atoms): 551 to 1,547 s each on 16 vCPUs (AMD EPYC, Intel Xeon).", "a r²SCAN relaxation in VASP, with the guest's force constants, 6 runs (108 to 109 atoms): 1,363 to 3,146 s each on 32 vCPUs (AMD EPYC, Intel Xeon).", "a r²SCAN search for a saddle in VASP, with the guest's force constants and a descent to its ends, 2 runs (109 atoms): 3,174 to 3,441 s each on 32 vCPUs (AMD EPYC).", "a r²SCAN search for a saddle in VASP, from an elastic band, with the guest's force constants and a descent to its ends (109 atoms): 10,781 s on 32 vCPUs (Intel Xeon).", "PBEsol single points in VASP, with and without spin, 4 runs (108 to 109 atoms): 1,731 to 2,267 s each on 16 vCPUs (AMD EPYC, Intel Xeon).", "a search for single sites' forms with the learned potential PET-MAD-S 1.6, which only proposes structures, 2 runs (107 atoms): 185 to 326 s each on 4 vCPUs (AMD EPYC).", "a search for single sites' forms with the learned potential PET-OMat-S 1.0, which only proposes structures, 2 runs (107 atoms): 152 to 244 s each on 4 vCPUs (AMD EPYC).", "a r²SCAN relaxation in VASP, 3 runs (107 atoms): 760 to 1,330 s each on 32 vCPUs (AMD EPYC).", "a search for the guest's forms at a vacancy with the learned potential PET-MAD-S 1.6, which only proposes structures, 4 runs (108 atoms): 113 to 148 s each on 8 vCPUs (AMD EPYC).", "a search for the guest's forms at a vacancy with the learned potential PET-OMat-S 1.0, which only proposes structures, 2 runs (108 atoms): 115 to 156 s each on 8 vCPUs (AMD EPYC)."]}